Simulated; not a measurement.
{"material": "Pmmm KAuO₂(001) on Ia-3 Gd₂O₃(110)", "family": "junctions of semiconductors and insulators", "design": {"substrate": "Gd2O3", "film": "KAuO2", "fit": 1}, "method": "One abrupt interface between two stoichiometric slabs in vacuum, at 0 K, with the film strained to the substrate. Indices are on the axes of each space group's standard setting. Each crystal was relaxed beforehand in r²SCAN+rVV10 in VASP. The learned potential PET-MAD ranked its faces and endings, and with D3 chose the arrangement, and but for magnetic metals and some other magnets set the film's thinning and inner displacements and each slab's far face, which DFT holds as they are. r²SCAN+rVV10 in our DFT code (PAW, 480 eV, dipole correction) relaxed up to 6 Å on each side of the interface, and the same atoms of each slab alone, for up to three pairs of endings. The values are those of the pair with the highest work of separation less the cost of its two cuts, which is the potential's less what the bare slabs gain in DFT. Band edges are those of the unstrained bulk crystals in HSE06, plus any spin–orbit shift from r²SCAN in VASP, lined up by the atoms' potentials in each slab's middle, and followed to the interface along any field there.", "check_against_measurements": {"summary": "The valence offsets were compared with published measurements on 103 pairs, whatever face was measured, and the conduction offsets on 40, many of them derived from measured gaps. They were 0.91 and 0.93 eV off (root mean square). Half of the valence offsets were within 0.38 eV, but 19 missed by over 1 eV, and the worst by 3.9 eV. Sorted afterwards, those with a face that is said to be made neutral by a partly filled plane, or with a warning of a field, did no better than predicting no change, and those with a gap of over 6 eV were about 1.2 eV off. The work and the dipole are unchecked. About a fifth of the library was added after this comparison: most of its magnets, ordered alloys and semimetals, every crystal of over 24 atoms, and those with Pr, Nd or a noble gas.", "properties": {"valence offset": {"bar": "missed, with a mean error in a change of 0.92 eV, against a bar of 0.35 and 1.76 for predicting no change", "least_change_taken_as_resolved": "0.95 eV"}, "conduction offset": {"bar": "missed, with a mean error in a change of 0.70 eV, against a bar of 0.35 and 1.42 for predicting no change", "least_change_taken_as_resolved": "0.95 eV"}}}, "known_limit": "Where our DFT code holds a lanthanide's 4f shell in the core, it uses pslibrary's PAW files with an added f projector. That projector was set by agreement with VASP, so a repeat in VASP isn't wholly independent.", "warnings": ["The 4f electrons of Gd are held in the core, as for a trivalent atom, by pslibrary's PAW files with an added f projector that was set by agreement with VASP.", "Only those faces of Gd₂O₃ that have small cells were tried, so it may have one of lower energy.", "Nothing tests how far the two crystals would react in time, or whether this interface could be grown. Other faces, endings or oxygen contents can give very different values."], "caution": "Some of these results are doubtful; see the notes after them.", "substrate": {"formula": "Gd2O3", "space_group": "Ia-3", "lattice_lengths_A": [10.717, 10.717, 10.717], "face": "(110)", "cells_in_the_ending": 1, "outer_planes_before_relaxing": "Gd₃O₃, GdO₃ at 0.4 Å, GdO₃ at 1.9 Å, Gd₃O₂ at 2.2 Å", "on_the_relaxed_bare_face": "each element's outermost atom lies at a depth of 0.0 Å for O and 0.0 Å for Gd", "hse06_gap_eV": 5.39, "r2scan_rvv10_gap_without_spin_orbit_coupling_eV": 4.34, "spin_orbit_coupling_included": true, "bare_ionisation_energy_eV": 5.69, "bare_electron_affinity_eV": 0.3}, "film": {"formula": "KAuO2", "space_group": "Pmmm", "lattice_lengths_A": [3.025, 3.519, 5.806], "face": "(001)", "cells_in_the_ending": 2, "outer_planes_before_relaxing": "K, O₂ at 1.6 Å, Au₂ at 2.9 Å", "on_the_relaxed_bare_face": "each element's outermost atom lies at a depth of 0.0 Å for K, 1.2 Å for O and 2.6 Å for Au", "note": "The lattice lengths are the unstrained crystal's, and the bare levels the strained film's.", "hse06_gap_eV": 2.9, "r2scan_rvv10_gap_without_spin_orbit_coupling_eV": 1.52, "spin_orbit_coupling_included": true, "bare_ionisation_energy_eV": 2.45, "bare_electron_affinity_eV": -0.45}, "fit": "8 cells of KAuO₂(001) on 1 of Gd₂O₃(110), with [1-10] along [1-1-1], in 81.2 Å² and 228 atoms; the film is strained by +0.1% and −4.8% in the plane and +1.8% along its normal", "values": {"valence_offset_eV": 0.81, "conduction_offset_eV": -1.68, "work_of_separation_J_per_m2": 0.47, "shortest_distance_across_A": 2.36, "interface_dipole_eV": -2.42, "alignment": "straddling (type I), with the lower conduction edge in KAuO₂ and the higher valence edge in KAuO₂"}, "standard_errors": {"work_of_separation_J_per_m2": 0.02, "valence_offset_eV": 0.05, "conduction_offset_eV": 0.05, "interface_dipole_eV": 0.06, "shortest_distance_across_A": 0.03}, "definitions": {"valence_offset_eV": "The film's valence edge less the substrate's.", "conduction_offset_eV": "The film's conduction edge less the substrate's.", "work_of_separation_J_per_m2": "The energy to part the interface into two relaxed slabs, with the film still strained.", "shortest_distance_across_A": "The shortest distance between an atom of the substrate and one of the film.", "interface_dipole_eV": "How far joining raises the film's levels against the substrate's, from where a common vacuum level puts them.", "standard_errors": "Rough allowances for tied endings, a field in a slab, charge in r²SCAN's bands or a semimetal's gap on the k-mesh. They aren't statistical, and leave out the method's own error."}, "search": ["the learned potential PET-MAD, with D3's dispersion, relaxed 32 placings of 2 pairs of endings, and has a work of separation of 0.55 J/m² for this one", "Gd₂O₃ ends, before relaxing and in one cell of its face, in Gd₃O₃, GdO₃ at 0.4 Å, GdO₃ at 1.9 Å, Gd₃O₂ at 2.2 Å", "KAuO₂(001) is made neutral by a partly filled outer plane, and ends, before relaxing and in 2 cells of its face, in K, O₂ at 1.6 Å, Au₂ at 2.9 Å", "the potential has no spin, and was given Y in place of Gd"], "other_endings": ["in the same DFT with Gd₂O₃ ending in GdO₃, Gd₃O₂ at 0.4 Å, O at 0.6 Å, Gd₃O₃ at 2.1 Å, which ranks 0.03 J/m² behind: valence offset +0.90 eV, conduction offset −1.59 eV, dipole −2.54 eV and work of separation 0.44 J/m², with a bare ionisation energy of 5.90 eV for Gd₂O₃ and O–Gd nearest across (its joined cell's furthest atom, of K, moved 1.08 Å)", "another pair of endings ties with the first, in this ranking or in the potential's alone, so its values could have come first"], "bonding": "shortest distance across 2.36 Å (O–Gd, the film's atom first); contacts within 1.17 times their covalent radii and 0.7 Å of both atoms' shortest: O–Gd 2.5 per nm² at 2.36–2.67 Å, K–O 8.6 per nm² at 2.47–3.14 Å, K–Gd 3.7 per nm² at 2.95–3.15 Å", "structure": {"cell_A": [[9.281, 0.0, 0.0], [-3.094, 8.75, 0.0], [0.0, 0.0, 56.0]], "symbols": "O Gd O O Gd Gd O O Gd O Gd O O O Gd Gd O O O Gd O Gd O O Gd Gd O O Gd O Gd O O O Gd Gd O O O Gd O Gd O O Gd Gd O O Gd O Gd O O O Gd Gd O O O Gd O Gd O O Gd Gd O O Gd O Gd O O O Gd Gd O O O Gd O Gd O O Gd Gd O O Gd O Gd O O O Gd Gd O O O Gd K O O Au Au O O K K O O Au Au O O K K O O Au Au O O K K O O Au Au O O K K O O Au Au O O K K O O Au Au O O K K O O Au Au O O K K O O Au Au O O K K O O Au Au O O K K O O Au Au O O K K O O Au Au O O K K O O Au Au O O K K O O Au Au O O K K O O Au Au O O K K O O Au Au O O K K O O Au Au O O K", "substrate_atoms": 100, "positions_from_the_learned_potential_A": [[0.88, 4.3, 7.07], [4.34, 0.21, 7.26], [3.85, 2.33, 7.13], [6.72, 5.98, 7.3], [1.56, 2.26, 7.44], [4.66, 6.6, 7.45], [2.48, 7.08, 7.34], [-0.64, 2.02, 7.64], [-1.24, 4.23, 7.6], [2.29, 0.02, 7.67], [1.75, 5.41, 8.76], [5.31, 7.93, 8.97], [5.32, 0.85, 9.05], [4.09, 5.29, 9.04], [4.47, 3.04, 9.14], [-1.75, 7.35, 9.05], [6.68, 3.42, 9.27], [2.13, 3.16, 9.34], [-0.47, 5.47, 9.28], [7.56, 1.28, 9.37], [-0.74, 8.64, 10.68], [4.43, 6.73, 10.81], [2.1, 6.54, 10.76], [-0.47, 2.34, 10.94], [-1.54, 4.38, 11.02], [4.63, 0.0, 11.03], [6.66, 6.42, 11.08], [4.1, 2.22, 11.26], [1.75, 2.04, 11.25], [6.93, 0.08, 11.34], [-1.35, 7.52, 12.62], [6.68, 3.27, 12.69], [4.1, 5.64, 12.71], [-0.49, 5.32, 12.79], [1.74, 5.74, 12.86], [7.93, 1.37, 12.86], [2.08, 3.5, 12.93], [0.86, 7.94, 13.01], [0.86, 0.82, 13.03], [4.45, 3.42, 13.1], [3.95, 8.74, 14.44], [7.54, 4.51, 14.52], [-2.35, 6.8, 14.53], [3.83, 1.87, 14.66], [4.64, 6.56, 14.75], [1.55, 2.19, 14.75], [-0.74, 2.5, 14.85], [2.35, 6.32, 14.98], [1.74, 8.61, 14.99], [5.33, 4.38, 15.07], [7.93, 0.96, 16.41], [2.24, 3.55, 16.48], [-0.86, 5.19, 16.5], [1.01, 0.88, 16.58], [-1.74, 7.38, 16.65], [4.45, 3.01, 16.65], [0.49, 7.81, 16.72], [5.18, 7.49, 16.8], [5.7, 1.11, 16.81], [1.35, 5.61, 16.89], [5.45, 4.3, 18.22], [1.35, 2.32, 18.31], [8.27, 2.14, 18.32], [2.6, 6.7, 18.45], [4.64, 0.0, 18.54], [-1.55, 4.38, 18.54], [3.58, 2.05, 18.64], [-2.08, 6.61, 18.77], [4.83, 6.43, 18.78], [0.74, 4.45, 18.86], [4.85, 3.16, 20.18], [0.45, 7.66, 20.22], [1.0, 1.22, 20.24], [5.72, 0.94, 20.31], [7.93, 1.37, 20.41], [1.77, 5.75, 20.35], [5.19, 7.89, 20.45], [7.07, 3.56, 20.57], [3.96, 5.21, 20.53], [-1.77, 7.78, 20.61], [0.94, 4.3, 21.88], [4.42, 0.12, 22.0], [3.8, 2.35, 21.99], [6.9, 6.23, 22.2], [1.55, 2.15, 22.26], [4.61, 6.61, 22.31], [2.36, 6.89, 22.28], [8.56, 1.95, 22.54], [-1.35, 4.2, 22.58], [-0.89, 8.72, 22.72], [1.83, 5.19, 23.64], [5.4, 8.02, 23.92], [5.33, 0.83, 23.85], [4.05, 5.07, 23.74], [4.41, 2.95, 24.1], [-1.8, 7.26, 24.0], [6.62, 3.33, 24.07], [2.1, 3.04, 24.22], [-0.3, 5.7, 24.1], [7.35, 1.2, 24.32], [3.59, 7.17, 48.93], [3.2, 4.98, 47.68], [0.49, 2.79, 47.69], [-0.44, 3.92, 46.32], [2.2, 6.05, 46.32], [3.2, 4.98, 44.95], [0.49, 2.8, 44.95], [3.58, 7.17, 43.37], [0.87, 4.99, 43.37], [3.2, 4.99, 41.79], [0.49, 2.8, 41.79], [-0.48, 3.89, 40.41], [2.23, 6.08, 40.41], [3.19, 4.99, 39.04], [0.49, 2.8, 39.04], [3.58, 7.17, 37.46], [0.87, 4.99, 37.46], [3.2, 4.99, 35.88], [0.49, 2.8, 35.88], [-0.48, 3.89, 34.5], [2.23, 6.08, 34.5], [3.19, 4.99, 33.13], [0.49, 2.8, 33.13], [3.58, 7.17, 31.55], [0.87, 4.99, 31.55], [3.43, 4.92, 29.84], [0.44, 2.81, 30.15], [-0.72, 3.74, 28.8], [2.2, 5.98, 28.65], [3.04, 4.99, 27.14], [0.22, 2.55, 27.54], [0.52, 4.64, 26.26], [-1.05, 7.17, 48.93], [-1.44, 4.98, 47.68], [5.13, 2.79, 47.69], [4.2, 3.92, 46.32], [6.84, 6.05, 46.32], [-1.44, 4.98, 44.95], [5.13, 2.8, 44.95], [-1.06, 7.17, 43.37], [5.51, 4.99, 43.37], [-1.45, 4.99, 41.79], [5.13, 2.8, 41.79], [4.16, 3.89, 40.41], [6.87, 6.08, 40.41], [-1.45, 4.99, 39.04], [5.13, 2.8, 39.04], [-1.06, 7.17, 37.46], [5.51, 4.99, 37.46], [-1.45, 4.99, 35.88], [5.13, 2.8, 35.88], [4.16, 3.89, 34.5], [6.87, 6.08, 34.5], [-1.45, 4.99, 33.13], [5.13, 2.8, 33.13], [-1.06, 7.17, 31.55], [5.51, 4.99, 31.55], [-1.65, 5.04, 30.01], [5.15, 2.6, 29.54], [4.06, 3.75, 28.31], [7.0, 6.22, 28.48], [7.53, 4.67, 27.37], [4.86, 2.7, 26.74], [5.39, 5.33, 25.95], [2.81, 2.79, 48.93], [2.42, 0.61, 47.68], [5.91, 7.17, 47.69], [4.98, 8.3, 46.32], [1.42, 1.67, 46.32], [2.43, 0.61, 44.95], [5.91, 7.17, 44.95], [2.81, 2.8, 43.37], [0.1, 0.61, 43.37], [2.42, 0.61, 41.79], [5.9, 7.17, 41.79], [4.93, 8.27, 40.41], [1.45, 1.71, 40.41], [2.42, 0.61, 39.04], [5.9, 7.18, 39.04], [2.81, 2.8, 37.46], [0.1, 0.61, 37.46], [2.42, 0.61, 35.88], [5.9, 7.17, 35.88], [4.93, 8.27, 34.5], [1.45, 1.71, 34.5], [2.42, 0.61, 33.13], [5.9, 7.18, 33.13], [2.81, 2.8, 31.55], [0.1, 0.61, 31.55], [2.59, 0.7, 30.14], [6.15, 7.63, 29.62], [5.2, 8.5, 28.09], [1.47, 1.7, 28.82], [2.5, 0.63, 27.5], [6.46, 7.41, 26.92], [0.96, 1.19, 25.71], [7.45, 2.79, 48.93], [7.06, 0.61, 47.68], [1.27, 7.17, 47.69], [0.34, 8.3, 46.32], [6.06, 1.67, 46.32], [7.07, 0.61, 44.95], [1.27, 7.17, 44.95], [7.45, 2.8, 43.37], [4.74, 0.61, 43.37], [7.06, 0.61, 41.79], [1.26, 7.17, 41.79], [0.29, 8.27, 40.41], [6.1, 1.71, 40.41], [7.06, 0.61, 39.04], [1.26, 7.18, 39.04], [7.45, 2.8, 37.46], [4.74, 0.61, 37.46], [7.06, 0.61, 35.88], [1.26, 7.17, 35.88], [0.29, 8.27, 34.5], [6.1, 1.71, 34.5], [7.06, 0.61, 33.13], [1.26, 7.18, 33.13], [7.45, 2.8, 31.55], [4.74, 0.61, 31.55], [7.17, 0.74, 29.41], [1.28, 7.04, 30.11], [0.24, 8.17, 28.81], [6.15, 1.76, 28.04], [7.23, 0.73, 26.62], [0.89, 6.85, 27.47], [4.57, 0.0, 26.06]], "relaxed_positions_A": [[0.88, 4.3, 7.07], [4.34, 0.21, 7.26], [3.85, 2.33, 7.13], [6.72, 5.98, 7.3], [1.56, 2.26, 7.44], [4.66, 6.6, 7.45], [2.48, 7.08, 7.34], [-0.64, 2.02, 7.64], [-1.24, 4.23, 7.6], [2.29, 0.02, 7.67], [1.75, 5.41, 8.76], [5.31, 7.93, 8.97], [5.32, 0.85, 9.05], [4.09, 5.29, 9.04], [4.47, 3.04, 9.14], [-1.75, 7.35, 9.05], [6.68, 3.42, 9.27], [2.13, 3.16, 9.34], [-0.47, 5.47, 9.28], [7.56, 1.28, 9.37], [-0.74, 8.64, 10.68], [4.43, 6.73, 10.81], [2.1, 6.54, 10.76], [-0.47, 2.34, 10.94], [-1.54, 4.38, 11.02], [4.63, 0.0, 11.03], [6.66, 6.42, 11.08], [4.1, 2.22, 11.26], [1.75, 2.04, 11.25], [6.93, 0.08, 11.34], [-1.35, 7.52, 12.62], [6.68, 3.27, 12.69], [4.1, 5.64, 12.71], [-0.49, 5.32, 12.79], [1.74, 5.74, 12.86], [7.93, 1.37, 12.86], [2.08, 3.5, 12.93], [0.86, 7.94, 13.01], [0.86, 0.82, 13.03], [4.45, 3.42, 13.1], [3.95, 8.74, 14.44], [7.54, 4.51, 14.52], [-2.35, 6.8, 14.53], [3.83, 1.87, 14.66], [4.64, 6.56, 14.75], [1.55, 2.19, 14.75], [-0.74, 2.5, 14.85], [2.35, 6.32, 14.98], [1.74, 8.61, 14.99], [5.33, 4.38, 15.07], [7.93, 0.96, 16.41], [2.24, 3.55, 16.48], [-0.86, 5.19, 16.5], [1.01, 0.88, 16.58], [-1.74, 7.38, 16.65], [4.45, 3.01, 16.65], [0.49, 7.81, 16.72], [5.18, 7.49, 16.8], [5.7, 1.11, 16.81], [1.35, 5.61, 16.89], [5.45, 4.3, 18.22], [1.35, 2.32, 18.31], [8.27, 2.14, 18.32], [2.6, 6.7, 18.45], [4.64, 0.0, 18.54], [-1.55, 4.38, 18.54], [3.58, 2.05, 18.64], [-2.08, 6.61, 18.77], [4.83, 6.43, 18.78], [0.74, 4.45, 18.86], [4.84, 3.16, 20.22], [0.46, 7.65, 20.25], [1.02, 1.23, 20.28], [5.71, 0.94, 20.35], [7.93, 1.38, 20.45], [1.76, 5.75, 20.39], [5.19, 7.89, 20.48], [7.07, 3.58, 20.61], [3.95, 5.21, 20.57], [-1.77, 7.77, 20.66], [0.93, 4.31, 21.96], [4.43, 0.13, 22.05], [3.81, 2.38, 22.08], [6.91, 6.25, 22.28], [1.54, 2.15, 22.33], [4.61, 6.62, 22.37], [2.35, 6.89, 22.35], [8.54, 1.94, 22.61], [-1.36, 4.2, 22.65], [-0.87, 8.72, 22.8], [1.82, 5.22, 23.75], [5.39, 8.02, 24.01], [5.34, 0.81, 23.95], [4.07, 5.06, 23.83], [4.39, 2.94, 24.24], [-1.8, 7.28, 24.12], [6.63, 3.34, 24.2], [2.06, 3.03, 24.35], [-0.33, 5.67, 24.2], [7.36, 1.2, 24.45], [3.58, 7.16, 49.0], [3.19, 4.97, 47.75], [0.49, 2.79, 47.76], [-0.44, 3.91, 46.39], [2.19, 6.04, 46.39], [3.19, 4.98, 45.02], [0.49, 2.79, 45.02], [3.58, 7.17, 43.44], [0.87, 4.98, 43.44], [3.19, 4.98, 41.86], [0.48, 2.79, 41.86], [-0.49, 3.89, 40.48], [2.22, 6.07, 40.48], [3.19, 4.98, 39.11], [0.48, 2.79, 39.11], [3.58, 7.17, 37.53], [0.87, 4.98, 37.53], [3.19, 4.98, 35.95], [0.48, 2.79, 35.95], [-0.49, 3.89, 34.57], [2.22, 6.07, 34.57], [3.19, 4.98, 33.2], [0.48, 2.79, 33.2], [3.58, 7.17, 31.62], [0.87, 4.98, 31.62], [3.43, 4.91, 29.93], [0.43, 2.79, 30.23], [-0.72, 3.74, 28.88], [2.21, 5.97, 28.73], [3.06, 5.0, 27.22], [0.23, 2.55, 27.62], [0.56, 4.63, 26.35], [-1.06, 7.16, 49.0], [-1.45, 4.97, 47.75], [5.13, 2.79, 47.76], [4.2, 3.91, 46.39], [6.83, 6.04, 46.39], [-1.45, 4.98, 45.02], [5.13, 2.79, 45.02], [-1.07, 7.17, 43.44], [5.51, 4.98, 43.44], [-1.45, 4.98, 41.86], [5.12, 2.79, 41.86], [4.16, 3.89, 40.48], [6.86, 6.07, 40.48], [-1.45, 4.98, 39.11], [5.12, 2.79, 39.11], [-1.07, 7.17, 37.53], [5.51, 4.98, 37.53], [-1.45, 4.98, 35.95], [5.12, 2.79, 35.95], [4.16, 3.89, 34.57], [6.86, 6.07, 34.57], [-1.45, 4.98, 33.2], [5.12, 2.79, 33.2], [-1.07, 7.17, 31.62], [5.51, 4.98, 31.62], [-1.67, 5.03, 30.09], [5.14, 2.61, 29.64], [4.09, 3.76, 28.41], [6.98, 6.2, 28.57], [7.56, 4.68, 27.45], [4.87, 2.69, 26.85], [5.44, 5.31, 26.02], [2.81, 2.78, 49.0], [2.42, 0.6, 47.75], [5.9, 7.16, 47.76], [4.97, 8.29, 46.39], [1.42, 1.66, 46.39], [2.42, 0.6, 45.02], [5.9, 7.16, 45.02], [2.8, 2.79, 43.44], [0.09, 0.6, 43.44], [2.42, 0.6, 41.86], [5.9, 7.17, 41.86], [4.93, 8.26, 40.48], [1.45, 1.7, 40.48], [2.42, 0.61, 39.11], [5.9, 7.17, 39.11], [2.8, 2.79, 37.53], [0.09, 0.6, 37.53], [2.42, 0.6, 35.95], [5.9, 7.17, 35.95], [4.93, 8.26, 34.57], [1.45, 1.7, 34.57], [2.42, 0.61, 33.2], [5.9, 7.17, 33.2], [2.8, 2.79, 31.62], [0.09, 0.6, 31.62], [2.59, 0.69, 30.22], [6.12, 7.58, 29.74], [5.17, 8.46, 28.22], [1.47, 1.7, 28.9], [2.52, 0.64, 27.58], [6.43, 7.41, 27.03], [0.95, 1.17, 25.81], [7.45, 2.78, 49.0], [7.06, 0.6, 47.75], [1.26, 7.16, 47.76], [0.33, 8.29, 46.39], [6.06, 1.66, 46.39], [7.06, 0.6, 45.02], [1.26, 7.16, 45.02], [7.44, 2.79, 43.44], [4.74, 0.6, 43.44], [7.06, 0.6, 41.86], [1.26, 7.17, 41.86], [0.29, 8.26, 40.48], [6.09, 1.7, 40.48], [7.06, 0.61, 39.11], [1.25, 7.17, 39.11], [7.44, 2.79, 37.53], [4.74, 0.6, 37.53], [7.06, 0.6, 35.95], [1.26, 7.17, 35.95], [0.29, 8.26, 34.57], [6.09, 1.7, 34.57], [7.06, 0.61, 33.2], [1.25, 7.17, 33.2], [7.44, 2.79, 31.62], [4.74, 0.6, 31.62], [7.13, 0.69, 29.54], [1.27, 7.02, 30.18], [0.26, 8.17, 28.88], [6.12, 1.71, 28.17], [7.2, 0.69, 26.75], [0.91, 6.85, 27.55], [4.58, -0.01, 26.14]], "largest_force_eV_per_A": 0.059}, "notes_on_the_results": {"warnings": ["KAuO₂'s bare levels, and so the dipole, are those of its partly filled plane, and may be far from a real surface's. So may the line-up, where the crystals hardly bond."]}, "run_times": ["structure search with the learned potential PET-MAD and D3 (228 atoms): 835 s on 16 vCPUs (AMD EPYC).", "r²SCAN+rVV10 potentials and edges of a bulk crystal in our DFT code (40 atoms): 15 s on 16 vCPUs (AMD EPYC).", "HSE06 band edges of a bulk crystal in our DFT code (40 atoms): 206 s on 60 vCPUs (AMD EPYC).", "r²SCAN+rVV10 potentials and edges of a bulk crystal in our DFT code (4 atoms): 5 s on 16 vCPUs (AMD EPYC).", "HSE06 band edges of a bulk crystal in our DFT code (4 atoms): 8 s on 16 vCPUs (Intel Xeon).", "r²SCAN+rVV10 relaxation of a slab in our DFT code, 6 runs (100 to 228 atoms): 216 to 11,097 s each on 16 vCPUs (AMD EPYC).", "r²SCAN+rVV10 single point of a slab in our DFT code, 2 runs (228 atoms): 2,181 to 2,968 s each on 60 vCPUs (AMD EPYC, Intel Xeon).", "r²SCAN+rVV10 single point of a slab in our DFT code, 2 runs (100 atoms): 382 to 446 s each on 16 vCPUs (AMD EPYC).", "r²SCAN+rVV10 relaxation of a slab in our DFT code (128 atoms): 110 s on 16 vCPUs (AMD EPYC).", "r²SCAN+rVV10 single point of a slab in our DFT code (128 atoms): 264 s on 16 vCPUs (AMD EPYC)."]}